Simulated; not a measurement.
{"reaction": "MoOF4 + SiH(OSiH3)3 → MoH(OSi(OSiH3)3)F4", "site": "SiH(OSiH3)3 stands for a hydride. The surface is silica.", "what": "Addition across Mo=O. It breaks Si–H, and makes Mo–H and Si–O.", "about": "In area-selective deposition, unwanted growth often starts at a few sites or flaws of the surface that should stay bare. This is one first reaction at such a site, of a precursor, a fragment of one, an inhibitor, a co-reactant or a by-product. The second reactant is a small molecule that stands for one site of a surface, and its other groups only cap the bonds that would go on into the solid. It's free in the gas, so it lacks the solid's stiffness, crowding and neighbouring sites, and a cap that bends round and binds can set a value or a trend. Each molecule is taken as a monomer, though some dimerise, as many of Al's do. The entropies and rates are those of two free molecules, so they don't give a chance of sticking to a surface. The reaction was listed by rule, so the same pair may react faster in another way, and its molecules may never have been made. A complex may be held by a cap, and needn't be the lowest. Formulas show which atoms were joined at the start, and no multiple bonds.", "method": {"program": "PySCF 2.15.1, in Gaussian basis sets with density fitting. Elements beyond Kr have scalar-relativistic core potentials, and lighter ones no relativity.", "search": "The learned potential OrbMol-v2 searched each molecule's shapes, conformers and spins. It sought the path from random guesses with the bonds half made, and by drawing the free molecules together, and followed each saddle down on both sides. Isomers of one complex are taken to interconvert freely.", "structures": "The lowest few forms of each molecule and the lowest path's saddles were relaxed in ωB97X-D3(BJ), in def2-TZVP with def2-SVP on C and H. So were that path's intermediates, and the reactants' complex and the deepest one where the potential binds them by over 34 kJ/mol, in one whole spin. That functional also gave the harmonic vibrations (by finite differences), the dipoles, the Mayer bond orders and the Hirshfeld charges, whose free atoms are spherical, spin-restricted Hartree–Fock ones.", "energies": "Single points on those structures in def2-TZVPD, with no counterpoise correction. ωB97M-V is the main method, and each molecule has the spin that is lowest in it. Open shells are unrestricted, and so is a singlet saddle, pair's complex or molecule with a partly filled d shell, where ωB97X-D3(BJ) finds that lower. Those states were tested for stability only in that functional, from which the others start. The d⁰ molecules of Cr, Ru and Os were tested too, unless a doubt says otherwise, but are taken as open shells only where all four functionals prefer that by 8 kJ/mol or more, since exact exchange favours it. Other singlet molecules are restricted and untested. r²SCAN has no exact exchange, and usually puts barriers too low. Spin–orbit coupling is left out, but for the levels of free O, OH and halogen atoms, which are from separate first-order PBE0 runs in our DFT code.", "thermal_terms": "Ideal gases at 1 bar, of rigid rotors with unscaled harmonic vibrations, each in one conformer. The entropy of modes under about 100 cm⁻¹ is damped by Grimme's formula. All the methods share these terms.", "rates": "Transition-state theory from the free reactants over each saddle, with Eckart's tunnelling. That is in series with their meeting, as hard spheres 5 Å across, and with the products' parting, by detailed balance with such a meeting (or for a single product, with its falling apart at kT/h). They're forward rates, in the limit of high pressure, with any complex in a steady state. An error of 10 kJ/mol changes one eightfold at 300 °C. The shared entropies' error can be tenfold too, and isn't in the spread."}, "known_errors": ["Against measurements on small molecules, ωB97M-V missed three of our five marks. Its reaction enthalpies are off by 7 kJ/mol on average (8%) in 27 cases with no transition metal, which passed, and by 20 (24%) in 14 with one, which missed. Its 16 rates of abstraction are off threefold on average, which passed. Its 12 other rates are off twentyfold, and their changes between like cases by 106%, which missed. The worst are its only two of transition metals: Ti(NMe2)4 with NH3 is ten million times too slow, for no known reason, and Fe(CO)4 with H2, which changes spin, 20,000 times too fast. Its 20 activation energies are off by 7 kJ/mol (42%), which missed. In that order CCSD(T), which lacks that Ti case, is off by 6%, 16%, elevenfold, eightfold and 21%. Four more cases have no calculated rate. Nearly all the rates are of silanes and germanes, and none is of Mo, W, Ru, Rh or Ir, nor of an exchange between centres, a silylation, an addition to an oxo or a transfer of O.", "In 47 random cases with a rate, most of them small, a separate search from other random starts gave one over ten times higher in 1 (2%), by 300,000 times, and over ten times lower in 2.", "DFT refines only the potential's lowest saddle for a stage, unless that fails. ", "No site's model was checked against a measurement on a surface. So a small difference between two sites may be chance."], "molecules": {"MoOF4": {"spin": "singlet", "charges_e": ["Mo +1.13"], "dipole_D": 0.24, "symmetry_number": 4}, "SiH(OSiH3)3": {"spin": "singlet", "reacting_bonds": ["Si–H 1.47 Å, order 0.97"], "charges_e": ["Si +0.56"], "dipole_D": 0.9, "symmetry_number": 3}, "MoH(OSi(OSiH3)3)F4": {"spin": "singlet", "reacting_bonds": ["Mo–H 1.65 Å, order 0.93", "Si–O 1.67 Å, order 0.96"], "charges_e": ["Mo +1.02", "Si +0.62"], "dipole_D": 2.87, "symmetry_number": 1}}, "the_parted_bond_in_the_product": "Si–H 3.25 Å, order 0.00", "reaction_enthalpy_at_298_K_kJ_mol": {"ωB97M-V": -0.7, "PW6B95-D3(BJ)": -4.9, "PBE0-D3(BJ)": 2.9, "r²SCAN-D4": -1.4, "range": "7.8 kJ/mol, of values near zero", "signs": "differ"}, "of_which_zero_point_kJ_mol": 7.0, "reaction_entropy_at_298_K_J_mol_K": -182.4, "ωB97M-V_reaction_free_energy_at_1_bar_kJ_mol": {"100 °C": 67.9, "200 °C": 86.6, "300 °C": 105.2, "400 °C": 123.7}, "paths": [{"whole_spin": "singlet", "tries": 200, "path": "The lowest found. A lower one may exist.", "stages": [{"saddle_between": "the reactants' complex and the product, by descents on the potential, whose saddle is like this one", "imaginary_mode_cm-1": "217i", "enthalpy_over_the_free_reactants_at_298_K_kJ_mol": {"ωB97M-V": 119.0, "PW6B95-D3(BJ)": 110.5, "PBE0-D3(BJ)": 111.6, "r²SCAN-D4": 101.3, "range": "17.7 kJ/mol, 16% of their mean size", "signs": "agree"}, "of_which_zero_point_kJ_mol": 2.8, "entropy_at_298_K_J_mol_K": -182.9, "parting": ["Si–H 1.72 Å, order 0.36"], "forming": ["Mo–H 1.80 Å, order 0.57", "Si–O 1.94 Å, order 0.53"], "other_bonds_between_the_two": ["Mo–Si 2.87 Å, order 0.27"], "charge_on_the_first_reactants_atoms_e": -0.02, "structure_Å": "Mo 0.00 0.00 0.00; F -0.27 0.16 1.80; F -0.37 1.77 -0.32; F -1.77 -0.31 -0.46; F 0.17 -1.83 0.06; O 1.67 0.21 -0.41; Si 2.06 3.04 -2.13; H 3.28 3.52 -2.84; H 2.33 2.98 -0.67; H 0.92 3.94 -2.42; O 1.70 1.53 -2.70; Si 1.66 -0.03 -2.34; H 0.03 -0.18 -1.79; O 3.11 -0.75 -2.22; Si 4.46 -0.53 -1.28; H 4.64 0.92 -1.01; H 5.62 -1.05 -2.03; H 4.31 -1.26 0.00; O 1.01 -0.87 -3.57; Si 1.65 -2.01 -4.58; H 2.84 -1.47 -5.27; H 2.02 -3.23 -3.82; H 0.60 -2.34 -5.58"}]}], "rates": {"°C": [100, 200, 300, 400], "log10_rate_constant_cm3_per_molecule_and_s": {"ωB97M-V": [-32.7, -29.0, -26.6, -24.9], "PW6B95-D3(BJ)": [-31.5, -28.1, -25.8, -24.2], "PBE0-D3(BJ)": [-31.6, -28.2, -25.9, -24.3], "r²SCAN-D4": [-30.2, -27.0, -25.0, -23.5], "range": [2.5, 2.0, 1.6, 1.4]}, "ωB97M-V_log10_chance_per_collision": [-23.0, -19.4, -17.0, -15.4], "ωB97M-V_limited_at_300_°C_by": "a saddle", "ωB97M-V_tunnelling_factor_at_the_highest_saddle": [1.0, 1.0, 1.0, 1.0]}, "run_times": ["search over shapes, conformers and spins, with the learned potential OrbMol-v2, 3 runs (6 to 23 atoms): 22 to 127 s each on 4 vCPUs (AMD EPYC, Intel Xeon).", "ωB97X-D3(BJ) relaxations and vibrations, and single points in four functionals, in PySCF, 2 runs (6 to 17 atoms): 175 to 1,118 s each on 8 vCPUs (AMD EPYC).", "ωB97X-D3(BJ) relaxations and vibrations, and single points in four functionals, in PySCF (23 atoms): 4,701 s on 32 vCPUs (AMD EPYC).", "search for a reaction's path, with the learned potential OrbMol-v2, 2 runs (23 atoms): 984 to 1,453 s each on 16 vCPUs (AMD EPYC).", "ωB97X-D3(BJ) saddle search and vibrations, and single points in four functionals, in PySCF (23 atoms): 2,501 s on 32 vCPUs (AMD EPYC)."]}